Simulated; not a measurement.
{"formula": "TiMo5Si2", "space_group": "P-4m2", "property": "orbital make-up of the electronic states", "method": {"name": "r²SCAN, with Löwdin's projections of the states", "program": "our DFT code", "known_error": "In our tests on 61 crystals, our DFT code and VASP agreed within 0.05 eV on a centre and 1 point on a share nine times in ten, but another choice of orbitals often changes a share by 10 to 60% of itself, and typically moves a centre by 0.1 eV, or by 0.3 for an early metal's d and 0.7 for a metal's p."}, "notes": ["Our DFT code projects the states on free atoms' orbitals, made orthogonal by Löwdin's method, and our own script averages over energy, so counts and shares are approximate.", "A shell's centre is the mean energy of the middle 80% of its filled states, over all its element's atoms, and its marks are the means around their 10% and 90% points. Its count includes its share of the bonds, so a formally empty shell has one too.", "Energies are from the Fermi level, and states are counted down to −17 eV. A shell may have gaps between its marks, so its centre is a mean and needn't be a level. Weight in a distant band can pull a mark far out, and the centre too.", "Densities of states are of both spins, and are converged to about 5%, except beside narrow peaks and in dips. Those at the Fermi level are averaged over about 0.1 eV, so beside a steep edge they take in its tail.", "The rest of the states lies in shells that aren't named, such as most elements' outer s, or in no orbital, as between the atoms. Most metals' empty p shells aren't projected on, so their neighbours' counts and shares take in part of that weight."], "structure": {"cell": {"a": 4.909, "c": 4.836}, "sites": [["Ti", "1a", 0, 0, 0], ["Mo", "1d", 0, 0, 0.5], ["Mo", "4k", 0.2506, 0.5, 0.2516], ["Si", "2g", 0, 0.5, 0.7542]], "relaxed_in": "r²SCAN", "starting_structure": "a guess, made by putting other elements into another crystal's structure, and relaxing or resizing it with learned potentials"}, "values": {"filled_shells": {"Ti 3d": {"electrons_per_atom": 3.0, "centre_eV": -2.11, "lower_mark_eV": -4.7, "upper_mark_eV": -0.6}, "Mo 4d": {"electrons_per_atom": 5.3, "centre_eV": -2.82, "lower_mark_eV": -5.3, "upper_mark_eV": -0.9}, "Si 3p": {"electrons_per_atom": 2.9, "centre_eV": -4.08, "lower_mark_eV": -5.7, "upper_mark_eV": -1.5}}, "states_at_the_fermi_level_per_eV_per_atom": 0.43, "mean_states_per_eV_per_atom_in_ranges_from_the_fermi_level": {"−1.5 to 0 eV": 0.76, "−0.3 to 0 eV": 0.4, "0 to 0.3 eV": 0.48, "0 to 1.5 eV": 0.51}, "shares_at_the_fermi_level_percent": {"Mo 4d": 75, "Ti 3d": 12, "Si 3p": 7, "the rest": 6}, "states_at_the_fermi_level_per_eV_per_atom_of_its_element": {"Ti 3d": 0.43, "Mo 4d": 0.52, "Si 3p": 0.11}}, "ground_state": {"method": "r²SCAN", "program": "our DFT code", "energy_above_hull_meV_per_atom": 0, "magnetic_order": "none"}, "notes_on_the_results": {"notes": ["Within 1.5 eV of the Fermi level the density of states, per eV and atom and averaged over about 0.1 eV, is highest (1.58) at −1.15 eV. It stays above half of that from −2.03 to −0.93 eV, which reaches beyond those 1.5 eV. Within 1.5 eV of the Fermi level it is lowest (0.32) at −0.40 eV."]}, "run_times": {"this_property": ["Our DFT code, r²SCAN single point with density of states (8 atoms, 392 k-points, 14×14×14 k-mesh for the density of states): 20 s on 16 vCPUs (AMD EPYC)."]}}